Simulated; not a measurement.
{"material": "amorphous Si₁₈Ge₁₄Se₆₈", "family": "chalcogenide glasses", "design": {"Ge": 14, "As": 0, "Sb": 0, "Si": 18, "Ga": 0, "chalcogens": {"Se": 100}}, "nominal_atomic_percent": {"Si": 18, "Ge": 14, "Se": 68.0}, "method": "One small cell of this glass, which a learned potential quenched from the melt. r²SCAN-D3 in the DFT code relaxed the atoms without spin, in a cell whose volume the potential had set, and HSE06 was run on the result. A gap lies between a cell's highest filled and lowest empty levels at Γ. The gap without tail states leaves about four orbitals per hundred atoms out of each band. The formation energy is from the elements' crystals, with no correction. The quench is many orders of magnitude faster than any real melt's, and the glass has no hydrogen or pores, so a deposited film may be denser or lighter. This composition may crystallise or unmix when it is really melted. In tests r²SCAN-D3 lowered the potential's resting cells by 20 to 75 meV/atom, so the potential's structures are approximate.", "check_against_measurements": "None of these values has been checked against measurements.", "atoms_in_the_cell": {"Ge": 11, "Se": 53, "Si": 14}, "shows_crystalline_order": false, "formation_energy_ev_per_atom": -0.293, "r2scan_gap_ev": 1.228, "r2scan_gap_without_tail_states_ev": 1.855, "hse06_gap_ev": 1.692, "hse06_gap_without_tail_states_ev": 2.449, "relaxation": {"converged": true, "steps": 17, "energy_change_ev": -1.52, "largest_force_left_ev_per_angstrom": 0.054}, "structure_from_the_learned_potential": {"cubic_cell_side_angstrom": 13.813, "positions_angstrom": {"Ge": [[4.974, 9.199, 3.422], [7.547, 5.228, 4.65], [7.352, 11.335, 1.407], [4.199, 2.56, 13.726], [4.235, 10.958, 0.617], [1.376, 9.592, 2.553], [13.131, 9.644, 7.818], [11.037, 4.077, 1.263], [1.726, 3.249, 11.278], [7.14, 10.509, 9.303], [7.336, 7.182, 10.408]], "Se": [[0.327, 10.451, 5.821], [3.918, 8.27, 7.766], [5.981, 11.846, 7.723], [13.135, 11.145, 9.617], [0.222, 1.542, 7.304], [2.404, 9.943, 11.4], [4.158, 6.366, 9.128], [12.657, 5.526, 2.5], [12.843, 5.246, 6.234], [3.716, 7.3, 4.089], [10.897, 5.612, 13.113], [7.682, 2.888, 4.295], [7.593, 4.803, 10.249], [9.518, 3.417, 7.302], [7.831, 2.503, 0.661], [11.337, 13.459, 1.87], [2.891, 4.39, 13.004], [0.701, 11.194, 0.791], [2.811, 13.143, 9.089], [8.095, 12.028, 3.557], [2.332, 8.031, 0.838], [6.786, 5.761, 2.457], [11.156, 12.834, 5.41], [13.711, 4.705, 10.76], [4.472, 2.677, 2.283], [3.216, 0.479, 13.029], [6.02, 5.524, 6.456], [5.052, 7.192, 11.125], [6.168, 9.166, 1.312], [5.14, 13.466, 9.193], [8.806, 8.049, 12.091], [9.217, 11.301, 10.097], [9.521, 6.509, 5.106], [12.65, 2.645, 0.007], [10.581, 2.767, 10.714], [6.492, 9.187, 5.23], [10.962, 9.352, 6.93], [0.745, 13.793, 3.819], [5.751, 12.884, 0.686], [1.356, 3.54, 4.091], [3.53, 11.067, 3.139], [6.322, 2.625, 12.666], [0.385, 7.821, 8.832], [9.242, 11.247, 13.784], [11.26, 9.921, 3.218], [1.138, 1.102, 12.107], [3.49, 1.312, 6.031], [10.751, 6.313, 8.833], [6.073, 10.544, 11.45], [11.443, 2.391, 4.319], [3.119, 3.089, 9.314], [7.571, 8.367, 8.372], [13.134, 8.489, 12.38]], "Si": [[10.354, 12.01, 3.326], [12.325, 0.353, 3.801], [6.62, 3.471, 2.362], [5.07, 7.528, 5.909], [1.195, 9.43, 13.282], [8.296, 10.282, 11.936], [2.385, 1.326, 8.036], [0.37, 9.344, 10.545], [12.004, 3.943, 12.091], [9.652, 4.405, 9.371], [10.603, 5.334, 6.747], [12.961, 4.116, 4.23], [1.355, 1.618, 5.325], [11.928, 10.591, 5.284]]}}, "structure_relaxed_by_dft": {"cubic_cell_side_angstrom": 13.813, "positions_angstrom": {"Ge": [[5.048, 9.062, 3.424], [7.422, 4.817, 4.756], [7.317, 11.15, 1.339], [4.454, 2.527, 13.487], [4.007, 10.907, 0.707], [1.29, 10.371, 2.793], [12.989, 10.09, 7.912], [11.33, 4.695, 1.109], [1.82, 2.892, 11.051], [7.337, 10.439, 9.267], [7.031, 7.087, 10.389]], "Se": [[0.379, 10.473, 5.86], [3.29, 7.717, 7.411], [6.471, 12.034, 7.694], [13.313, 11.844, 9.456], [0.276, 1.146, 7.286], [2.213, 10.047, 11.557], [3.728, 6.276, 9.238], [12.942, 5.834, 2.782], [12.757, 5.053, 6.539], [3.651, 7.217, 3.863], [12.092, 6.121, 12.939], [7.313, 2.445, 4.501], [7.16, 4.774, 9.931], [9.566, 3.09, 7.697], [7.87, 2.055, 0.884], [11.235, 13.6, 1.71], [3.077, 4.232, 12.577], [1.376, 11.998, 0.835], [2.968, 12.767, 8.95], [8.135, 11.926, 3.481], [1.504, 8.474, 1.193], [6.905, 5.37, 2.513], [11.188, 12.957, 5.181], [13.658, 3.884, 10.256], [4.372, 2.55, 2.062], [3.782, 0.465, 12.396], [5.781, 5.224, 6.438], [4.748, 7.485, 10.946], [6.316, 8.953, 1.401], [5.254, 13.394, 9.149], [8.491, 7.706, 12.173], [9.56, 10.793, 10.142], [9.541, 5.854, 5.082], [12.714, 2.763, 0.079], [10.174, 3.21, 11.437], [6.411, 8.864, 5.326], [10.838, 9.791, 6.873], [0.702, 0.191, 3.579], [5.764, 12.697, 0.592], [1.429, 3.674, 4.469], [3.809, 11.075, 3.279], [6.716, 3.052, 12.902], [13.66, 8.295, 9.251], [9.275, 10.896, 0.03], [11.493, 10.058, 3.092], [1.481, 0.829, 12.165], [3.515, 1.06, 5.862], [10.539, 6.219, 8.951], [6.29, 10.715, 11.394], [11.433, 2.612, 4.06], [3.245, 2.733, 9.115], [7.383, 8.255, 8.339], [12.693, 9.905, 12.643]], "Si": [[10.36, 12.068, 3.158], [12.314, 0.609, 3.559], [6.575, 3.096, 2.43], [4.877, 7.208, 5.825], [0.999, 10.055, 13.497], [8.392, 9.986, 11.924], [2.485, 0.944, 7.913], [0.095, 10.029, 10.732], [12.27, 4.051, 12.119], [9.418, 4.36, 9.636], [10.524, 5.025, 6.98], [13.045, 4.311, 4.376], [1.367, 1.585, 5.328], [12.055, 10.676, 5.192]]}}, "run_times": ["a learned potential's quench at 0.5 K/ps in LAMMPS, 4 melts to a run, 4 runs (400 atoms): 4,492 to 4,730 s each on 4 vCPUs (AMD EPYC, Intel Xeon).", "a learned potential's quench of 6 small cells in LAMMPS (79 atoms): 195 s on 4 vCPUs (AMD EPYC).", "r²SCAN-D3 relaxation, 6 runs (78 to 81 atoms): 136 to 505 s each on 16 vCPUs (AMD EPYC, Intel Xeon).", "r²SCAN-D3 single point, 6 runs (78 to 81 atoms): 13 to 20 s each on 16 vCPUs (Intel Xeon).", "HSE06 single point, 6 runs (78 to 81 atoms): 40 to 108 s each on 16 vCPUs (Intel Xeon)."]}